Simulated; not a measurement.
{"property": "local vibrational modes of a defect", "host": "cubic BN", "formula": "BN", "defect": "an interstitial H", "symbol": "H_i", "charge": "-1", "space_group_of_the_host": "F-43m", "series": ["Local modes of an interstitial atom in cubic BN", "Local modes of H_i in cubic BN, by charge", "Local modes of H_i(-1) across hosts"], "method": "Every value is calculated by DFT, and not measured, in the plane-wave PAW program VASP 6.6.1, and is in the meta-GGA r²SCAN unless it's under another method's name. The cell has 96 sites, on the lattice of r²SCAN in our DFT code, with one mean-value k-point, a cutoff of 500 eV and the PAW files B_GW, H_GW and N_GW_new. Its charge has a uniform background, and its forces no correction for that. Each run began with a rough one in PBEsol, from neutral atoms, whose mismatch in charge can set off a BRMIX warning there. The form and spin that it starts from were the lowest at this charge in HSE06, in a search of many sites, shapes and spins in our DFT code, on an earlier build, in which this charge is stable for some Fermi levels. That leaves out states whose carrier spreads into the host's bands. Such a search misses a lower form in about 4% of cases. r²SCAN relaxed that start, and moved the light atom (H#1) by ±0.02 Å along three axes. The other force constants began as the perfect supercell's in r²SCAN, with guessed springs for new bonds. Those that a local mode needs were then calculated, by further moves along it, until at least 95% of it lay along calculated moves. That analysis is by our own code. To compare methods, the screened hybrid HSE06 and the GGAs PBEsol and RPBE were each set to relax the defect in that cell, and to move it there along the highest of those modes, up to three (only the highest of a degenerate set), allowing for a small change in their shape. All keep that one lattice. Each method's own would change its values. A stretch's anharmonic levels solve Schrödinger's equation on r²SCAN's curve along that mode alone. That leaves out its coupling to bends, rotation and the neighbours' own motion, which matters most for H between two atoms or in a strong hydrogen bond. There is no dispersion term, spin–orbit coupling, temperature or zero-point expansion of the lattice.", "lab_check": "For modes of H, r²SCAN passed a check against 43 measured lines, mostly stretches, in Si, Ge, III–V and II–VI compounds and oxides. Taking the anharmonic fundamental where one is given, it was 3.3% off on average and 12% at worst, and its changes between defects in one host were 15% off, with the right sign in all 61 that were over 3%. Ten of those stretches have only a harmonic value, which was 5% too high on average. With the same anharmonic shifts, HSE06 was about 4% off (mostly too high), PBEsol 6% (mostly too low) and RPBE 3%. Over both H and heavier atoms, 45 isotope shifts were 4.6% off. Most of the measured lines were read in abstracts, reviews and tables, and no mode in a gap of the host's bands was among them.", "known_error": "In 95 defects in oxides, nitrides and other crystals with wide gaps, a cell of about twice this size changed local modes by 0.5% on average and 2.6% at most, but for one that relaxed otherwise. A 2×2×2 k-mesh changed those of about 120 defects by 0.2% on average and 3% at most. Harder PAW files at 950 eV changed 115 defects' modes by 0.5% on average and 7% at most. Moving every atom changed three defects' by at most 0.2%. A mode near a band's edge can count as local in one cell and not in another, and one can be missed if it's weakly localised, above all in a gap, or if it lies mostly on a displaced neighbour. Under 1,000 cm⁻¹ HSE06's values, which come from its forces, are now and then rough. ", "definitions": "A local mode here lies outside the perfect crystal's phonon bands (over 1% above their top, or in a gap and 2.5% clear of them), and has at least 30% of its kinetic energy on the light atoms and their neighbours. The defect's other atoms may have modes of their own, which are given apart, and only where they were calculated and lie over 2% above the bands. The point group is that of the atoms within about 3 Å of the defect, to 0.05 Å. Modes that it makes degenerate are given as one, at their mean, since the cell's shape and its k-points can split them, and can lower the point group too. Wavenumbers are harmonic unless they're called anharmonic, and are for each element's commonest isotope. Whether a mode shows in infrared absorption or Raman scattering isn't calculated. A light atom's force constants and own wavenumbers are with every other atom held, along its three principal axes, and aren't lines of a spectrum. Its quartiles are those of the wavenumbers among which its kinetic energy along that axis is shared once all atoms move. Inside the host's bands these are rough, since they rest mostly on the perfect crystal's force constants, and are no sharp lines. A small v is a vacancy.", "structure_in_r²SCAN": {"shape": "One H lies between the sites, with 1 B at 1.18 Å.", "point_group": "C3v", "atoms_Å": {"H#1": "0.000 0.000 0.000", "B#2": "0.683 -0.682 -0.682"}, "largest_force_left_eV/Å": 0.009}, "electrons_in_r²SCAN": {"net_spin_μB": 0, "least_gap_within_one_spin_at_the_k_point_eV": 3.9, "energies_of_other_net_spins_above_it_unrelaxed_eV": {"2 μB": 4.14}}, "top_of_the_host's_phonon_bands_in_r²SCAN": "1312 cm⁻¹, from the force constants of a perfect cell of 216 sites. Those lack the long-range field of the longest longitudinal optical waves, which may lie higher, or in a gap. Without that field a gap among the optical bands can also close, and a mode in it then isn't listed.", "local_modes": [{"r²SCAN_wavenumber_cm⁻¹": 2635, "degeneracy": 1, "lies": "101% above the host's phonon bands", "motion": "It mainly stretches B#2–H#1.", "shares_of_its_kinetic_energy": {"H#1": 0.96, "B#2": 0.03}, "moves_for_a_longest_of_1": {"H#1": "-0.58 0.57 0.57"}, "changes_of_bonds_with_those_moves": {"H#1–B#2": 1.05}, "direction_of_H#1's_move": "0° from a ⟨111⟩ direction", "isotopes_in_r²SCAN": [{"change": "D in place of H at H#1", "wavenumber_cm⁻¹": 1906, "shift_cm⁻¹": -728.8, "ratio_of_H's_to_D's": 1.382}, {"change": "¹⁰B in place of ¹¹B at B#2", "wavenumber_cm⁻¹": 2639, "shift_cm⁻¹": 3.4}], "anharmonic_in_r²SCAN": {"fundamental_cm⁻¹": "not given, as the stretch pulls on the neighbours too hard for one coordinate to describe it, which makes its harmonic value rough too", "change_in_B#2–H#1_in_Å_and_energy_in_eV": ["-0.295 1.743", "-0.147 0.332", "0.000 0.000", "0.147 0.219", "0.295 0.743", "0.442 1.445"]}, "by_method_cm⁻¹": {"r²SCAN": 2635, "HSE06": 2705, "PBEsol": 2319, "RPBE": 2416}, "methods'_range_as_%_of_their_mean": 15.3}, {"r²SCAN_wavenumber_cm⁻¹": 1925, "degeneracy": 2, "split_in_this_cell_into_cm⁻¹": [1929, 1920], "lies": "47% above the host's phonon bands", "motion": "H#1 moves across its bond to B#2: a bend, or wag.", "shares_of_its_kinetic_energy": {"H#1": 0.94}, "isotopes_in_r²SCAN": [{"change": "D in place of H at H#1", "wavenumber_cm⁻¹": 1413, "shift_cm⁻¹": -511.7, "ratio_of_H's_to_D's": 1.362}], "by_method_cm⁻¹": {"r²SCAN": 1929, "HSE06": 1954, "PBEsol": 1873, "RPBE": 1895}, "methods'_range_as_%_of_their_mean": 4.2}], "light_atoms_in_r²SCAN": [{"atom": "H#1", "neighbours_Å": {"B#2": 1.182}, "principal_axes": [{"axis": "-0.58 0.57 0.57", "force_constant_eV/Å²": 24.7, "own_wavenumber_cm⁻¹": 2584, "quartiles_cm⁻¹": [2640, 2640, 2640]}, {"axis": "-0.05 -0.73 0.68", "force_constant_eV/Å²": 13.1, "own_wavenumber_cm⁻¹": 1880, "quartiles_cm⁻¹": [1930, 1930, 1930]}, {"axis": "0.81 0.37 0.45", "force_constant_eV/Å²": 13.0, "own_wavenumber_cm⁻¹": 1869, "quartiles_cm⁻¹": [1920, 1920, 1920]}], "harmonic_zero_point_energy_saved_by_D_meV": 113}], "bonds_by_method_Å": {"H#1–B#2": {"r²SCAN": 1.182, "HSE06": 1.176, "PBEsol": 1.248, "RPBE": 1.226}}, "host_crystal": {"primitive_cell_Å": ["1.8049 -1.8049 0.0000", "-1.8049 0.0000 -1.8049", "1.8049 1.8049 0.0000"], "supercell_matrices": {"96 sites": [[2, -2, 0], [4, 3, 3], [-2, 1, 3]]}}, "run_times": ["r²SCAN relaxation, force constants and local modes, in VASP, in the small cell (97 atoms): 800 s on 16 vCPUs (AMD EPYC).", "HSE06 relaxation and displacements, in VASP, in the small cell (97 atoms): 847 s on 16 vCPUs (AMD EPYC).", "PBEsol relaxation and displacements, in VASP, in the small cell (97 atoms): 135 s on 16 vCPUs (AMD EPYC).", "RPBE relaxation and displacements, in VASP, in the small cell (97 atoms): 224 s on 16 vCPUs (AMD EPYC).", "r²SCAN single point at another spin, in VASP, in the small cell (97 atoms): 73 s on 16 vCPUs (AMD EPYC)."]}